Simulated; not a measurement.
{"formula": "FrVS3", "space_group": "P-1", "property": "magnetic ground state among collinear orders", "method": {"name": "r²SCAN+rVV10", "program": "dft", "known_error": "On insulators without a U in our tests, it told rightly whether a magnet has a net moment or is an antiferromagnet in 124 of 135, missed measured ordered moments by 0.4 μB on average, and gave an order to 9 of 22 that really have none."}, "notes": ["The moments are spins alone, and a site's is that within a sphere whose radius is about 0.4 of its atom's shortest bond.", "A label such as S1 counts that element's sites, in the structure's order.", "The values with spin–orbit coupling rest on a further run, with no atom moved and the spins started along c. All the others leave it out.", "Nearly all the compounds of Fr from which the hull is built are copies of like elements' compounds, so a missing competing phase is likelier than usual.", "Without a U, the gap in r²SCAN+rVV10 of a compound with moments on an open d shell can be several times too narrow."], "caution": "Some of these results are doubtful; see the notes after them.", "values": {"magnetic_order": "antiferromagnetic", "kind_of_order_is_decided_in_this_method": true, "net_moment_μB_per_formula_unit": 0.0, "site_moments_μB": {"V": [0.91, -0.91], "S1": [0.03, -0.03], "S2": [0.05, -0.05], "S3": [0.05, -0.05]}, "with_spin_orbit": {"sizes_of_spin_moments_μB": {"V": 0.91}}, "without_it_on_the_same_k_points": {"sizes_of_spin_moments_μB": {"V": 0.91}}, "list_of_orders": [{"order": "the ground state's order (spins opposed in none of the V–V pairs at 3.07 Å, none at 3.14 Å, 1/3 at 5.95 Å and all at 7.21 Å)", "energy_meV_per_magnetic_atom": -6.6}, {"order": "spins opposed in none of the V–V pairs at 3.07 Å, none at 3.14 Å, 1/3 at 5.95 Å and none at 7.21 Å", "energy_meV_per_magnetic_atom": -6.5}, {"order": "spins opposed in none of the V–V pairs at 3.07 Å, none at 3.14 Å, none at 5.95 Å and all at 7.21 Å", "energy_meV_per_magnetic_atom": -0.1}, {"order": "parallel spins", "energy_meV_per_magnetic_atom": 0}, {"order": "spins opposed in all of the V–V pairs at 3.07 Å, none at 3.14 Å, 2/3 at 5.95 Å and none at 7.21 Å (0.7 μB on V)", "energy_meV_per_magnetic_atom": 104}]}, "structure": {"cell": {"a": 5.961, "b": 7.119, "c": 8.059, "alpha": 118.53, "beta": 91.78, "gamma": 107.98}, "sites": [["Fr", "2i", 0.291, 0.2971, 0.1372], ["V", "2i", 0.2236, 0.9368, 0.5042], ["S", "2i", 0.1614, 0.6482, 0.5794], ["S", "2i", 0.1614, 0.2589, 0.6849], ["S", "2i", 0.4058, 0.9126, 0.265]], "relaxed_in": "r²SCAN+rVV10", "starting_structure": "a guess, made by putting other elements into another crystal's structure, with its cell estimated from like compounds, by learned potentials and a fit to DFT's volumes"}, "ground_state": {"method": "r²SCAN+rVV10", "program": "dft", "energy_above_hull_meV_per_atom": 13}, "notes_on_the_results": {"notes": ["By their coarse meshes of k-points, the list's energies can be several meV off.", "The crystal's relaxation moved far from the starting structure.", "Spins are parallel out to 3.15 Å, and opposed in all of the V–V pairs at 5.93 Å and in none at 5.96 Å. The spins form alternating (0 1 −2) layers, 4.0 Å apart.", "This is the lowest state found from 22 collinear starts. The list's distances and energies, per V, are from rougher runs with fewer k-points, on the structure relaxed from parallel spins. With the two compared states relaxed and with the full k-points, this state lies 7.0 meV per V below parallel spins. The list leaves out further states, from +82 up."]}}